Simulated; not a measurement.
{"material": "Pbcn Mo₂C(010) on I4/mmm Ba₂ZrO₄(110)", "family": "metals on semiconductors and insulators", "design": {"substrate": "Ba2ZrO4", "film": "Mo2C", "fit": 1}, "method": "One abrupt interface between two stoichiometric slabs in vacuum, at 0 K, with the film strained to the substrate. Indices are on the axes of each space group's standard setting. Each crystal was relaxed beforehand in r²SCAN+rVV10 in VASP. The learned potential PET-MAD ranked its faces and endings, and with D3 chose the arrangement, and but for magnetic metals and some other magnets set the film's thinning and inner displacements and each slab's far face, which DFT holds as they are. r²SCAN+rVV10 in our DFT code (PAW, 480 eV, dipole correction) relaxed up to 6 Å on each side of the interface, and the same atoms of each slab alone, for up to three pairs of endings. The values are those of the pair with the highest work of separation less the cost of its two cuts, which is the potential's less what the bare slabs gain in DFT. Band edges are those of the unstrained bulk crystals in HSE06, plus any spin–orbit shift from r²SCAN in VASP, lined up by the atoms' potentials in each slab's middle, and followed to the interface along any field there.", "check_against_measurements": {"summary": "The barriers were compared with published measurements on 249 pairs, whatever face was measured and with a pair's two barriers related by its measured gap, and were 0.45 eV off for electrons and 0.53 for holes (root mean square), with the largest misses on wide gaps. Their differences between two substrates under one metal beat predicting none, though for electrons only narrowly without the gaps of over 5 eV, but those between two metals on one substrate didn't: they were 0.44 eV off against 0.38, though 70% of those measured at 0.2 eV or more had the right sign. The works were compared with those of 62 pairs, mostly from liquid drops on ceramics or glass and then raised by 28% (the median by which the solid metals' calculated surface energies exceed their liquids' measured surface tensions), and were 0.76 J/m² too high on average, most of all on nitrides, SiC and diamond, and their differences were worse than predicting none (1.04 against 0.54 J/m²). The dipole is unchecked. Where two metals' barriers were calculated to differ by 0.65 eV or more, the measured difference was typically a third of that, so a ranking of metals is the calculation's, and may not hold in real contacts. The 25 electron barriers that were calculated at 0.6 eV or less, with 1.5 eV or more for holes, were 0.5 eV too low on average. About a fifth of the library was added after this comparison: most of its magnets, ordered alloys and semimetals, every crystal of over 24 atoms, and those with Pr, Nd or a noble gas. Eleven electron barriers with those metals, seven of them Cr's, were then 0.77 eV off, or 0.43 without Cr on BN, which was 2.2 eV too low. Three more were stopped unfinished.", "properties": {"electron barrier": {"bar": "missed, with an error in a change of substrate of 0.63 eV, against a bar of 0.40 and 1.31 for predicting no change", "least_change_taken_as_resolved": "0.65 eV"}, "hole barrier": {"bar": "missed, with an error in a change of substrate of 0.80 eV, against a bar of 0.40 and 1.71 for predicting no change", "least_change_taken_as_resolved": "0.8 eV"}}, "failed": {"a barrier's change between two metals on one substrate": "an error of 0.44 eV, against a bar of 0.40 and 0.38 for predicting no change", "work of separation": "an error in a change of 1.04 J/m², against a bar of 0.45 and 0.54 for predicting no change"}}, "known_limit": "Against measurements of liquid metals on crystals with a gap, this method's works of separation did worse than predicting no change. They are those of ideal, clean faces, and can be many times the measured ones, above all on diamond, SiC and nitrides. Our DFT code often warns that a k-mesh, which is shifted off Γ, lacks the crystal's symmetry. For 107 bulk crystals with that warning, the HSE06 gaps were within 0.1 eV of VASP's. Its effect on the slabs is untested.", "warnings": ["Nothing tests how far the two crystals would react in time, or whether this interface could be grown. Other faces, endings or oxygen contents can give very different values."], "caution": "Some of these results are doubtful; see the notes after them.", "substrate": {"formula": "Ba2ZrO4", "space_group": "I4/mmm", "lattice_lengths_A": [4.182, 4.182, 13.431], "face": "(110)", "cells_in_the_ending": 1, "outer_planes_before_relaxing": "O, Ba₂ZrO₂ at 1.5 Å, O₂ at 3.0 Å (the cut goes through a plane of O₂, and leaves it partly filled, with O)", "on_the_relaxed_bare_face": "each element's outermost atom lies at a depth of 0.0 Å for O, 1.1 Å for Zr and 1.1 Å for Ba", "hse06_gap_eV": 4.61, "r2scan_rvv10_gap_without_spin_orbit_coupling_eV": 3.61, "spin_orbit_coupling_included": true, "bare_ionisation_energy_eV": 6.24, "bare_electron_affinity_eV": 1.63}, "film": {"formula": "Mo2C", "space_group": "Pbcn", "lattice_lengths_A": [4.721, 6.046, 5.207], "face": "(010)", "cells_in_the_ending": 1, "outer_planes_before_relaxing": "Mo₂C, Mo₂C at 1.5 Å", "on_the_relaxed_bare_face": "each element's outermost atom lies at a depth of 0.0 Å for C and 0.3 Å for Mo", "note": "The lattice lengths are the unstrained crystal's, and the bare levels the strained film's.", "bare_work_function_eV": 4.18}, "fit": "3 cells of Mo₂C(010) on 2 of Ba₂ZrO₄(110), with [10-1] along [1-1-1], in 79.4 Å² and 170 atoms; the film is strained by +4.4% and +3.2% in the plane and −3.7% along its normal", "values": {"electron_barrier_eV": 1.07, "hole_barrier_eV": 3.54, "work_of_separation_J_per_m2": 1.71, "shortest_distance_across_A": 2.05, "interface_dipole_eV": 1.48}, "standard_errors": {"work_of_separation_J_per_m2": 0.02, "electron_barrier_eV": 0.02, "hole_barrier_eV": 0.02, "interface_dipole_eV": 0.11, "shortest_distance_across_A": 0.01}, "definitions": {"electron_barrier_eV": "The substrate's conduction edge less the Fermi level.", "hole_barrier_eV": "The Fermi level less the substrate's valence edge.", "work_of_separation_J_per_m2": "The energy to part the interface into two relaxed slabs, with the film still strained.", "shortest_distance_across_A": "The shortest distance between an atom of the substrate and one of the film.", "interface_dipole_eV": "How far joining raises the film's levels against the substrate's, from where a common vacuum level puts them.", "standard_errors": "Rough allowances for tied endings, a field in a slab, charge in r²SCAN's bands or a semimetal's gap on the k-mesh. They aren't statistical, and leave out the method's own error."}, "search": ["the learned potential PET-MAD, with D3's dispersion, relaxed 32 placings of 2 pairs of endings, and has a work of separation of 1.87 J/m² for this one", "Ba₂ZrO₄ ends, before relaxing and in one cell of its face, in O, Ba₂ZrO₂ at 1.5 Å, O₂ at 3.0 Å (the cut goes through a plane of O₂, and leaves it partly filled, with O)", "Mo₂C ends, before relaxing and in one cell of its face, in Mo₂C, Mo₂C at 1.5 Å"], "other_endings": ["in the same DFT with Mo₂C ending in another arrangement of the same planes, which ranks 0.04 J/m² behind: electron barrier 1.03 eV, hole barrier 3.58 eV, dipole +1.70 eV and work of separation 1.75 J/m², with a bare work function of 4.37 eV for Mo₂C and Mo–O nearest across (its joined cell's furthest atom, of Mo, moved 0.60 Å)", "another pair of endings ties with the first, in this ranking or in the potential's alone, so its values could have come first"], "bonding": "shortest distance across 2.05 Å (Mo–O, the film's atom first); contacts within 1.17 times their covalent radii and 0.7 Å of both atoms' shortest: Mo–O 6.3 per nm² at 2.05–2.25 Å, C–Zr 1.3 per nm² at 2.56 Å, C–Ba 2.5 per nm² at 2.85–3.16 Å, Mo–Ba 1.3 per nm² at 3.55 Å", "structure": {"cell_A": [[2.957, 6.715, 0.0], [-8.871, 6.715, 0.0], [0.0, 0.0, 44.8]], "symbols": "O Ba Ba Zr O O O O Ba Ba Zr O O O O Ba Ba Zr O O O O Ba Ba Zr O O O O Ba Ba Zr O O O O Ba Ba Zr O O O O Ba Ba Zr O O O O Ba Ba Zr O O O O Ba Ba Zr O O O O Ba Ba Zr O O O O Ba Ba Zr O O O O Ba Ba Zr O O O O Ba Ba Zr O O O O Ba Ba Zr O O O C Mo Mo Mo Mo C C Mo Mo Mo Mo C C Mo Mo Mo Mo C C Mo Mo Mo Mo C C Mo Mo Mo Mo C C Mo Mo Mo Mo C C Mo Mo Mo Mo C C Mo Mo Mo Mo C C Mo Mo Mo Mo C C Mo Mo Mo Mo C C Mo Mo Mo Mo C C Mo Mo Mo Mo C", "substrate_atoms": 98, "positions_from_the_learned_potential_A": [[-4.88, 6.72, 6.61], [-0.13, 4.67, 7.68], [-6.04, 8.77, 7.69], [2.68, 6.72, 7.65], [0.18, 2.02, 7.64], [-5.73, 11.41, 7.63], [-7.26, 6.72, 9.03], [-4.28, 6.71, 9.33], [-5.9, 11.46, 10.65], [0.01, 1.98, 10.65], [-5.94, 6.72, 10.6], [-5.91, 8.84, 10.59], [-0.0, 4.59, 10.59], [-4.44, 6.72, 12.11], [-7.39, 6.72, 12.11], [-0.0, 4.73, 13.59], [-5.91, 8.7, 13.59], [-8.87, 6.72, 13.59], [0.0, 2.12, 13.59], [-5.91, 11.31, 13.59], [-7.39, 6.72, 15.07], [-4.44, 6.72, 15.07], [-5.91, 11.45, 16.55], [0.0, 1.98, 16.55], [-5.91, 6.72, 16.55], [-5.91, 8.83, 16.55], [-0.0, 4.6, 16.55], [-4.44, 6.72, 18.02], [-7.39, 6.72, 18.02], [-0.0, 4.73, 19.5], [-5.91, 8.7, 19.5], [0.0, 0.0, 19.5], [0.0, 2.12, 19.5], [-5.91, 11.31, 19.5], [-7.39, 6.72, 20.98], [-4.44, 6.72, 20.98], [-5.9, 11.49, 22.36], [-0.01, 1.97, 22.39], [-5.94, 6.7, 22.48], [-5.97, 8.85, 22.49], [-0.03, 4.59, 22.42], [-4.42, 6.79, 23.89], [-7.32, 6.65, 24.12], [-0.21, 4.62, 25.34], [-5.84, 8.88, 25.17], [-0.05, 0.21, 25.59], [-0.03, 2.12, 24.98], [-5.6, 11.47, 26.12], [-4.74, 7.02, 26.73], [1.03, 6.72, 6.61], [-6.04, 4.67, 7.68], [-0.13, 8.77, 7.69], [-3.23, 6.72, 7.65], [-2.77, 8.74, 7.64], [-2.77, 4.7, 7.63], [-1.35, 6.72, 9.03], [1.64, 6.71, 9.33], [-2.94, 4.74, 10.65], [-2.95, 8.69, 10.65], [-0.03, 6.72, 10.6], [0.0, 8.84, 10.59], [-5.92, 4.59, 10.59], [1.48, 6.72, 12.11], [-1.48, 6.72, 12.11], [-5.91, 4.73, 13.59], [0.0, 8.7, 13.59], [-2.96, 6.72, 13.59], [-2.96, 8.83, 13.59], [-2.96, 4.6, 13.59], [-1.48, 6.72, 15.07], [1.48, 6.72, 15.07], [-2.96, 4.73, 16.55], [-2.96, 8.7, 16.55], [-0.0, 6.72, 16.55], [-0.0, 8.83, 16.55], [-5.91, 4.6, 16.55], [1.48, 6.72, 18.02], [-1.48, 6.72, 18.02], [-5.91, 4.73, 19.5], [-0.0, 8.7, 19.5], [-2.96, 6.72, 19.5], [-2.96, 8.83, 19.5], [-2.96, 4.6, 19.5], [-1.48, 6.72, 20.98], [1.48, 6.72, 20.98], [-2.95, 4.75, 22.38], [-2.94, 8.7, 22.38], [0.03, 6.67, 22.49], [0.04, 8.79, 22.48], [-5.95, 4.62, 22.43], [1.59, 6.49, 23.96], [-1.37, 6.7, 24.05], [-5.83, 4.73, 25.4], [-0.12, 8.82, 25.21], [-3.01, 6.78, 25.36], [-2.87, 8.81, 25.06], [-3.0, 4.72, 25.08], [1.12, 6.99, 26.65], [2.06, 4.83, 38.19], [-1.95, 4.39, 37.9], [1.14, 3.03, 37.9], [-5.42, 10.72, 36.76], [0.67, 5.66, 36.76], [-0.41, 3.71, 36.77], [-5.83, 9.31, 35.22], [0.91, 3.01, 35.22], [-1.73, 4.41, 35.22], [0.7, 5.54, 33.83], [-5.47, 10.84, 33.83], [0.57, 1.47, 33.8], [2.05, 4.81, 32.35], [-1.76, 4.48, 32.26], [0.96, 2.93, 32.24], [-5.48, 10.76, 30.93], [0.68, 5.59, 30.96], [-0.4, 3.71, 30.82], [-5.84, 9.38, 29.27], [0.9, 3.06, 29.25], [-1.67, 4.4, 29.27], [0.51, 5.68, 28.2], [-5.26, 10.99, 28.03], [-8.17, 8.07, 27.8], [-2.87, 2.59, 38.19], [-3.92, 8.87, 37.9], [-0.83, 7.51, 37.9], [-1.48, 1.76, 36.76], [-4.26, 3.42, 36.76], [-2.38, 8.19, 36.77], [1.07, 7.07, 35.22], [-1.06, 7.49, 35.22], [-3.7, 8.89, 35.22], [-4.22, 3.3, 33.83], [-1.53, 1.89, 33.83], [-1.4, 5.95, 33.8], [-2.85, 2.6, 32.35], [-3.79, 8.95, 32.3], [-0.99, 7.44, 32.32], [-1.47, 1.84, 30.95], [-4.25, 3.35, 30.97], [-2.4, 8.18, 30.97], [1.1, 7.08, 29.5], [-1.15, 7.51, 29.42], [-3.74, 8.89, 29.47], [-1.35, 9.86, 28.35], [-1.32, 1.81, 28.18], [-1.52, 6.09, 27.79], [-4.84, 7.07, 38.19], [-5.89, 13.35, 37.9], [-5.76, 5.27, 37.9], [-3.45, 6.24, 36.76], [-6.23, 7.9, 36.76], [-7.3, 5.95, 36.77], [-3.86, 4.83, 35.22], [-5.99, 5.25, 35.22], [-8.63, 6.65, 35.22], [-6.2, 7.77, 33.83], [-3.5, 6.37, 33.83], [-3.37, 10.42, 33.8], [-4.86, 7.08, 32.35], [-8.68, 6.69, 32.3], [-5.94, 5.21, 32.32], [-3.46, 6.27, 31.0], [-6.2, 7.87, 30.9], [-7.31, 5.94, 30.93], [-3.81, 4.83, 29.42], [-5.96, 5.25, 29.47], [-8.52, 6.55, 29.36], [-6.21, 7.63, 28.18], [-3.46, 6.48, 28.26], [-3.3, 10.4, 28.01]], "relaxed_positions_A": [[-4.88, 6.72, 6.61], [-0.13, 4.67, 7.68], [-6.04, 8.77, 7.69], [2.68, 6.72, 7.65], [0.18, 2.02, 7.64], [-5.73, 11.41, 7.63], [-7.26, 6.72, 9.03], [-4.28, 6.71, 9.33], [-5.9, 11.46, 10.65], [0.01, 1.98, 10.65], [-5.94, 6.72, 10.6], [-5.91, 8.84, 10.59], [-0.0, 4.59, 10.59], [-4.44, 6.72, 12.11], [-7.39, 6.72, 12.11], [0.0, 4.73, 13.59], [-5.91, 8.7, 13.59], [-8.87, 6.72, 13.59], [0.0, 2.12, 13.59], [-5.91, 11.31, 13.59], [-7.39, 6.72, 15.07], [-4.44, 6.72, 15.07], [-5.91, 11.45, 16.55], [0.0, 1.98, 16.55], [-5.91, 6.72, 16.55], [-5.91, 8.83, 16.55], [0.0, 4.6, 16.55], [-4.44, 6.72, 18.02], [-7.39, 6.72, 18.02], [0.0, 4.73, 19.5], [-5.91, 8.7, 19.5], [0.0, 0.0, 19.5], [0.0, 2.12, 19.5], [-5.91, 11.31, 19.5], [-7.39, 6.72, 20.98], [-4.44, 6.72, 20.98], [-5.9, 11.51, 22.41], [-0.01, 1.97, 22.42], [-5.95, 6.71, 22.48], [-5.97, 8.86, 22.45], [-0.03, 4.6, 22.41], [-4.42, 6.8, 23.87], [-7.33, 6.66, 24.1], [-0.17, 4.66, 25.33], [-5.89, 8.89, 25.18], [-0.04, 0.22, 25.65], [-0.01, 2.14, 25.01], [-5.59, 11.48, 26.09], [-4.7, 7.02, 26.71], [1.03, 6.72, 6.61], [-6.04, 4.67, 7.68], [-0.13, 8.77, 7.69], [-3.23, 6.72, 7.65], [-2.77, 8.74, 7.64], [-2.77, 4.7, 7.63], [-1.35, 6.72, 9.03], [1.64, 6.71, 9.33], [-2.94, 4.74, 10.65], [-2.95, 8.69, 10.65], [-0.03, 6.72, 10.6], [0.0, 8.84, 10.59], [-5.92, 4.59, 10.59], [1.48, 6.72, 12.11], [-1.48, 6.72, 12.11], [-5.91, 4.73, 13.59], [0.0, 8.7, 13.59], [-2.96, 6.72, 13.59], [-2.96, 8.83, 13.59], [-2.96, 4.6, 13.59], [-1.48, 6.72, 15.07], [1.48, 6.72, 15.07], [-2.96, 4.73, 16.55], [-2.96, 8.7, 16.55], [0.0, 6.72, 16.55], [0.0, 8.83, 16.55], [-5.91, 4.6, 16.55], [1.48, 6.72, 18.02], [-1.48, 6.72, 18.02], [-5.91, 4.73, 19.5], [0.0, 8.7, 19.5], [-2.96, 6.72, 19.5], [-2.96, 8.83, 19.5], [-2.96, 4.6, 19.5], [-1.48, 6.72, 20.98], [1.48, 6.72, 20.98], [-2.95, 4.76, 22.4], [-2.94, 8.71, 22.38], [0.04, 6.69, 22.49], [0.04, 8.81, 22.43], [-5.95, 4.62, 22.41], [1.58, 6.54, 23.96], [-1.37, 6.73, 24.04], [-5.85, 4.74, 25.42], [-0.11, 8.84, 25.21], [-3.03, 6.81, 25.32], [-2.86, 8.84, 25.03], [-2.96, 4.75, 25.07], [1.11, 6.98, 26.63], [2.08, 4.81, 38.24], [-1.93, 4.38, 37.95], [1.15, 3.01, 37.95], [-5.4, 10.7, 36.81], [0.68, 5.64, 36.81], [-0.39, 3.69, 36.83], [-5.82, 9.29, 35.27], [0.93, 2.99, 35.27], [-1.72, 4.39, 35.27], [0.72, 5.52, 33.88], [-5.45, 10.83, 33.89], [0.59, 1.45, 33.85], [2.06, 4.8, 32.37], [-1.73, 4.44, 32.33], [0.95, 2.92, 32.31], [-5.49, 10.75, 30.94], [0.72, 5.58, 30.95], [-0.38, 3.7, 30.85], [-5.83, 9.35, 29.29], [0.9, 3.02, 29.26], [-1.65, 4.37, 29.28], [0.54, 5.6, 28.24], [-5.3, 10.97, 28.05], [-8.18, 8.04, 27.84], [-2.85, 2.57, 38.24], [-3.9, 8.85, 37.95], [-0.82, 7.49, 37.95], [-1.46, 1.74, 36.81], [-4.25, 3.4, 36.81], [-2.36, 8.17, 36.83], [1.08, 7.05, 35.27], [-1.05, 7.47, 35.27], [-3.69, 8.87, 35.27], [-4.21, 3.28, 33.88], [-1.51, 1.87, 33.89], [-1.38, 5.93, 33.85], [-2.84, 2.59, 32.36], [-3.74, 8.92, 32.35], [-1.02, 7.45, 32.37], [-1.48, 1.82, 30.96], [-4.23, 3.38, 30.98], [-2.39, 8.16, 30.96], [1.09, 7.08, 29.5], [-1.13, 7.54, 29.41], [-3.71, 8.9, 29.45], [-1.31, 9.88, 28.38], [-1.33, 1.8, 28.19], [-1.46, 6.03, 27.87], [-4.82, 7.05, 38.24], [-5.87, 13.33, 37.95], [-5.75, 5.25, 37.95], [-3.43, 6.22, 36.81], [-6.22, 7.88, 36.81], [-7.29, 5.93, 36.83], [-3.84, 4.81, 35.27], [-5.97, 5.23, 35.27], [-8.61, 6.63, 35.27], [-6.18, 7.76, 33.88], [-3.48, 6.35, 33.89], [-3.35, 10.41, 33.85], [-4.84, 7.07, 32.37], [-8.63, 6.65, 32.36], [-5.97, 5.21, 32.38], [-3.47, 6.24, 31.02], [-6.16, 7.92, 30.94], [-7.28, 5.96, 30.93], [-3.8, 4.84, 29.45], [-5.98, 5.25, 29.44], [-8.54, 6.52, 29.38], [-6.19, 7.63, 28.17], [-3.43, 6.44, 28.25], [-3.3, 10.4, 28.03]], "largest_force_eV_per_A": 0.044}, "notes_on_the_results": {"warnings": ["Ba₂ZrO₄'s bare levels, and so the dipole, are those of its partly filled plane, and may be far from a real surface's. So may the line-up, where the crystals hardly bond."]}, "run_times": ["structure search with the learned potential PET-MAD and D3 (170 atoms): 353 s on 16 vCPUs (AMD EPYC).", "r²SCAN+rVV10 potentials and edges of a bulk crystal in our DFT code (7 atoms): 8 s on 16 vCPUs (AMD EPYC).", "HSE06 band edges of a bulk crystal in our DFT code (7 atoms): 9 s on 16 vCPUs (AMD EPYC).", "r²SCAN+rVV10 relaxation of a slab in our DFT code, 5 runs (72 to 170 atoms): 50 to 1,405 s each on 16 vCPUs (AMD EPYC, Intel Xeon).", "r²SCAN+rVV10 single point of a slab in our DFT code, 2 runs (170 atoms): 377 to 732 s each on 60 vCPUs (Intel Xeon).", "r²SCAN+rVV10 single point of a slab in our DFT code, 3 runs (72 to 98 atoms): 60 to 166 s each on 16 vCPUs (Intel Xeon)."]}